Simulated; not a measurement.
{"material": "Pmmn Cu₃Al(100) on I4₁/amd YPO₄(110)", "family": "metals on semiconductors and insulators", "design": {"substrate": "YPO4", "film": "Cu3Al", "fit": 1}, "method": "One abrupt interface between two stoichiometric slabs in vacuum, at 0 K, with the film strained to the substrate. Indices are on the axes of each space group's standard setting. Each crystal was relaxed beforehand in r²SCAN+rVV10 in VASP. The learned potential PET-MAD ranked its faces and endings, and with D3 chose the arrangement, and but for magnetic metals and some other magnets set the film's thinning and inner displacements and each slab's far face, which DFT holds as they are. r²SCAN+rVV10 in our DFT code (PAW, 480 eV, dipole correction) relaxed up to 6 Å on each side of the interface, and the same atoms of each slab alone, for up to three pairs of endings. The values are those of the pair with the highest work of separation less the cost of its two cuts, which is the potential's less what the bare slabs gain in DFT. Band edges are those of the unstrained bulk crystals in HSE06, plus any spin–orbit shift from r²SCAN in VASP, lined up by the atoms' potentials in each slab's middle, and followed to the interface along any field there.", "check_against_measurements": {"summary": "The barriers were compared with published measurements on 249 pairs, whatever face was measured and with a pair's two barriers related by its measured gap, and were 0.45 eV off for electrons and 0.53 for holes (root mean square), with the largest misses on wide gaps. Their differences between two substrates under one metal beat predicting none, though for electrons only narrowly without the gaps of over 5 eV, but those between two metals on one substrate didn't: they were 0.44 eV off against 0.38, though 70% of those measured at 0.2 eV or more had the right sign. The works were compared with those of 62 pairs, mostly from liquid drops on ceramics or glass and then raised by 28% (the median by which the solid metals' calculated surface energies exceed their liquids' measured surface tensions), and were 0.76 J/m² too high on average, most of all on nitrides, SiC and diamond, and their differences were worse than predicting none (1.04 against 0.54 J/m²). The dipole is unchecked. Where two metals' barriers were calculated to differ by 0.65 eV or more, the measured difference was typically a third of that, so a ranking of metals is the calculation's, and may not hold in real contacts. The 25 electron barriers that were calculated at 0.6 eV or less, with 1.5 eV or more for holes, were 0.5 eV too low on average. About a fifth of the library was added after this comparison: most of its magnets, ordered alloys and semimetals, every crystal of over 24 atoms, and those with Pr, Nd or a noble gas. Eleven electron barriers with those metals, seven of them Cr's, were then 0.77 eV off, or 0.43 without Cr on BN, which was 2.2 eV too low. Three more were stopped unfinished.", "properties": {"electron barrier": {"bar": "missed, with an error in a change of substrate of 0.63 eV, against a bar of 0.40 and 1.31 for predicting no change", "least_change_taken_as_resolved": "0.65 eV"}, "hole barrier": {"bar": "missed, with an error in a change of substrate of 0.80 eV, against a bar of 0.40 and 1.71 for predicting no change", "least_change_taken_as_resolved": "0.8 eV"}}, "failed": {"a barrier's change between two metals on one substrate": "an error of 0.44 eV, against a bar of 0.40 and 0.38 for predicting no change", "work of separation": "an error in a change of 1.04 J/m², against a bar of 0.45 and 0.54 for predicting no change"}}, "known_limit": "Against measurements of liquid metals on crystals with a gap, this method's works of separation did worse than predicting no change. They are those of ideal, clean faces, and can be many times the measured ones, above all on diamond, SiC and nitrides.", "warnings": ["Nothing tests how far the two crystals would react in time, or whether this interface could be grown. Other faces, endings or oxygen contents can give very different values."], "substrate": {"formula": "YPO4", "space_group": "I4_1/amd", "lattice_lengths_A": [6.861, 6.861, 6.022], "face": "(110)", "cells_in_the_ending": 1, "outer_planes_before_relaxing": "O₂, YP at 0.9 Å, O₂ at 1.7 Å, O₂ at 2.4 Å", "on_the_relaxed_bare_face": "each element's outermost atom lies at a depth of 0.0 Å for O, 0.8 Å for P and 1.0 Å for Y", "hse06_gap_eV": 7.87, "r2scan_rvv10_gap_without_spin_orbit_coupling_eV": 6.61, "spin_orbit_coupling_included": true, "bare_ionisation_energy_eV": 8.97, "bare_electron_affinity_eV": 1.1}, "film": {"formula": "Cu3Al", "space_group": "Pmmn", "lattice_lengths_A": [4.175, 5.096, 4.498], "face": "(100)", "cells_in_the_ending": 1, "outer_planes_before_relaxing": "Cu₃Al, Cu₃Al at 2.1 Å", "on_the_relaxed_bare_face": "each element's outermost atom lies at a depth of 0.0 Å for Al and 0.1 Å for Cu", "note": "The lattice lengths are the unstrained crystal's, and the bare levels the strained film's.", "bare_work_function_eV": 4.96}, "fit": "4 cells of Cu₃Al(100) on 3 of YPO₄(110), with [010] along [1-10], in 87.6 Å² and 240 atoms; the film is strained by +0.4% and −4.8% in the plane and +1.0% along its normal", "values": {"electron_barrier_eV": 3.05, "hole_barrier_eV": 4.82, "work_of_separation_J_per_m2": 0.63, "shortest_distance_across_A": 1.93, "interface_dipole_eV": 0.8}, "standard_errors": {}, "definitions": {"electron_barrier_eV": "The substrate's conduction edge less the Fermi level.", "hole_barrier_eV": "The Fermi level less the substrate's valence edge.", "work_of_separation_J_per_m2": "The energy to part the interface into two relaxed slabs, with the film still strained.", "shortest_distance_across_A": "The shortest distance between an atom of the substrate and one of the film.", "interface_dipole_eV": "How far joining raises the film's levels against the substrate's, from where a common vacuum level puts them."}, "search": ["the learned potential PET-MAD, with D3's dispersion, relaxed 32 placings, and has a work of separation of 0.90 J/m² for this one", "YPO₄ ends, before relaxing and in one cell of its face, in O₂, YP at 0.9 Å, O₂ at 1.7 Å, O₂ at 2.4 Å", "Cu₃Al ends, before relaxing and in one cell of its face, in Cu₃Al, Cu₃Al at 2.1 Å"], "other_endings": [], "bonding": "shortest distance across 1.93 Å (Al–O, the film's atom first); contacts within 1.17 times their covalent radii and 0.7 Å of both atoms' shortest: Al–O 2.3 per nm² at 1.93–1.94 Å, Cu–O 2.3 per nm² at 2.19–2.29 Å, Cu–Y 5.7 per nm² at 3.11–3.69 Å, Al–Y 1.1 per nm² at 3.46 Å", "structure": {"cell_A": [[-8.244, 5.117, 0.0], [-0.641, -10.233, 0.0], [0.0, 0.0, 44.8]], "symbols": "O O Y P O O O O Y P O O O O Y P O O O O Y P O O O O Y P O O O O Y P O O O O Y P O O O O Y P O O O O Y P O O O O Y P O O O O Y P O O O O Y P O O O O Y P O O O O Y P O O O O Y P O O O O Y P O O O O Y P O O O O Y P O O O O Y P O O O O Y P O O O O Y P O O O O Y P O O O O Y P O O O O Y P O O Cu Cu Cu Al Cu Cu Cu Al Cu Cu Cu Al Cu Cu Cu Al Cu Cu Cu Al Cu Cu Cu Al Cu Cu Cu Al Cu Cu Cu Al Cu Cu Cu Al Cu Cu Cu Al Cu Cu Cu Al Cu Cu Cu Al Cu Cu Cu Al Cu Cu Cu Al Cu Cu Cu Al Cu Cu Cu Al Cu Cu Cu Al Cu Cu Cu Al Cu Cu Cu Al Cu Cu Cu Al Cu Cu Cu Al Cu Cu Cu Al Cu Cu Cu Al Cu Cu Cu Al", "substrate_atoms": 144, "positions_from_the_learned_potential_A": [[-6.92, 1.25, 6.69], [-4.49, -1.26, 6.68], [-0.32, -5.12, 7.69], [-4.44, -2.56, 7.49], [-8.25, 2.28, 8.38], [-3.17, -2.28, 8.39], [-1.94, -4.77, 9.2], [-1.25, -0.34, 9.21], [-1.59, -2.56, 10.02], [-3.18, -5.12, 10.05], [-3.38, -3.85, 10.9], [-8.04, 3.85, 10.89], [-2.64, -1.26, 11.61], [-0.53, -3.86, 11.61], [-4.44, -2.56, 12.47], [-0.32, -5.12, 12.47], [-4.08, -0.36, 13.32], [-7.34, 0.36, 13.32], [-0.36, -2.19, 14.04], [-2.82, -2.92, 14.04], [-3.18, -5.12, 14.9], [-1.59, -2.56, 14.9], [-1.81, -1.3, 15.75], [-1.37, -3.82, 15.75], [-6.76, 1.3, 16.47], [-4.66, -1.3, 16.47], [-0.32, -5.12, 17.32], [-4.44, -2.56, 17.32], [-8.2, 2.19, 18.17], [-3.22, -2.19, 18.17], [-1.95, -4.75, 18.9], [-1.23, -0.36, 18.9], [-1.59, -2.56, 19.75], [-3.18, -5.12, 19.75], [-3.39, -3.86, 20.61], [-8.03, 3.86, 20.61], [-2.62, -1.24, 21.38], [-0.55, -3.86, 21.4], [-4.45, -2.56, 22.13], [-8.55, -0.01, 22.23], [-4.07, -0.38, 23.1], [-7.33, 0.38, 23.1], [-0.38, -2.09, 23.78], [-2.8, -3.02, 23.66], [-3.15, -5.11, 24.59], [-1.61, -2.61, 24.54], [-2.06, -1.41, 25.42], [-1.29, -3.85, 25.36], [-1.85, -8.98, 6.69], [-7.03, 3.86, 6.68], [-2.86, -0.0, 7.69], [-6.98, 2.56, 7.49], [-3.19, -7.95, 8.38], [-5.71, 2.84, 8.39], [-4.47, 0.35, 9.2], [-4.42, -5.46, 9.21], [-4.76, -7.67, 10.02], [-5.71, 0.0, 10.05], [-5.92, 1.26, 10.9], [-2.97, -6.38, 10.89], [-5.82, -6.38, 11.61], [-3.07, 1.26, 11.61], [-6.98, 2.56, 12.47], [-2.85, 0.0, 12.47], [-7.26, -5.48, 13.32], [-1.63, 0.36, 13.32], [-3.54, -7.31, 14.04], [-5.35, 2.19, 14.04], [-5.71, 0.0, 14.9], [-4.76, -7.67, 14.9], [-4.98, -6.41, 15.75], [-3.9, 1.3, 15.75], [-1.69, -8.94, 16.47], [-7.2, 3.82, 16.47], [-2.85, 0.0, 17.32], [-6.98, 2.56, 17.32], [-3.14, -8.04, 18.17], [-5.75, 2.92, 18.17], [-4.48, 0.36, 18.9], [-4.4, -5.48, 18.9], [-4.12, 2.56, 19.75], [-5.71, 0.0, 19.75], [-5.93, 1.25, 20.62], [-2.96, -6.37, 20.62], [-5.8, -6.39, 21.37], [-3.09, 1.27, 21.4], [-6.98, 2.56, 22.16], [-2.85, 0.01, 22.24], [-7.27, -5.5, 23.06], [-1.64, 0.4, 23.11], [-3.55, -7.25, 23.8], [-5.39, 2.18, 23.79], [-5.68, -0.03, 24.64], [-4.8, -7.63, 24.62], [-5.08, -6.3, 25.38], [-3.91, 1.4, 25.52], [-4.38, -3.87, 6.69], [-1.96, -6.38, 6.68], [-6.03, -5.12, 7.69], [-1.91, -7.68, 7.49], [-5.72, -2.84, 8.38], [-0.64, -7.4, 8.39], [-7.65, -4.77, 9.2], [-6.96, -0.34, 9.21], [-7.3, -2.56, 10.02], [-0.64, -10.23, 10.05], [-0.85, -8.97, 10.9], [-5.5, -1.26, 10.89], [-8.35, -1.26, 11.61], [-6.24, -3.86, 11.61], [-1.91, -7.67, 12.47], [-6.03, -5.12, 12.47], [-1.55, -5.48, 13.32], [-4.8, -4.75, 13.32], [-6.07, -2.19, 14.04], [-8.53, -2.92, 14.04], [-0.64, -10.23, 14.9], [-7.3, -2.56, 14.9], [-7.52, -1.3, 15.75], [-7.08, -3.82, 15.75], [-4.22, -3.82, 16.47], [-2.13, -6.41, 16.47], [-6.03, -5.12, 17.32], [-1.91, -7.67, 17.32], [-5.67, -2.92, 18.17], [-0.68, -7.31, 18.17], [-7.66, -4.75, 18.9], [-6.94, -0.36, 18.9], [-7.3, -2.56, 19.75], [-0.64, -10.23, 19.75], [-0.86, -8.98, 20.62], [-5.49, -1.26, 20.61], [-8.31, -1.26, 21.37], [-6.26, -3.87, 21.36], [-1.91, -7.68, 22.16], [-6.03, -5.12, 22.21], [-1.53, -5.53, 23.08], [-4.81, -4.74, 23.06], [-6.04, -2.17, 23.73], [-8.53, -2.95, 23.75], [-8.87, -5.1, 24.63], [-7.26, -2.59, 24.57], [-7.48, -1.35, 25.45], [-7.01, -3.89, 25.34], [-0.45, -6.93, 38.0], [-2.35, -3.09, 38.0], [-0.29, -4.37, 38.0], [-2.51, -5.65, 38.12], [-0.88, -2.99, 35.9], [-3.09, -4.29, 35.9], [-1.04, -5.55, 35.9], [-7.07, 0.83, 35.91], [-0.45, -6.91, 33.81], [-2.35, -3.08, 33.81], [-0.29, -4.36, 33.81], [-2.51, -5.63, 33.81], [-0.88, -3.01, 31.71], [-3.09, -4.26, 31.72], [-1.03, -5.56, 31.73], [-7.06, 0.83, 31.74], [-0.45, -6.92, 29.64], [-2.37, -3.08, 29.55], [-0.28, -4.36, 29.65], [-2.51, -5.61, 29.69], [-0.85, -3.03, 27.55], [-3.14, -4.3, 27.51], [-1.05, -5.55, 27.6], [-7.0, 0.88, 27.62], [-4.57, -4.37, 38.0], [-6.47, -0.53, 38.0], [-4.41, -1.81, 38.0], [-6.63, -3.09, 38.12], [-5.0, -0.44, 35.9], [-7.22, -1.73, 35.9], [-5.17, -3.0, 35.9], [-2.94, -1.72, 35.91], [-4.57, -4.35, 33.81], [-6.47, -0.52, 33.81], [-4.41, -1.8, 33.81], [-6.63, -3.07, 33.81], [-5.0, -0.46, 31.74], [-7.22, -1.73, 31.71], [-5.17, -3.01, 31.72], [-2.93, -1.72, 31.68], [-4.59, -4.36, 29.61], [-6.47, -0.52, 29.66], [-4.41, -1.83, 29.66], [-6.63, -3.06, 29.54], [-4.95, -0.51, 27.62], [-7.19, -1.67, 27.52], [-5.07, -2.98, 27.44], [-2.91, -1.67, 27.13], [-2.19, -0.53, 38.0], [-4.73, -6.92, 38.0], [-2.67, -8.2, 38.0], [-4.25, 0.75, 38.12], [-3.26, -6.83, 35.9], [-4.84, 2.11, 35.9], [-2.79, 0.84, 35.9], [-1.2, -8.12, 35.91], [-2.19, -0.51, 33.81], [-4.73, -6.91, 33.81], [-2.67, -8.2, 33.81], [-4.25, 0.77, 33.81], [-3.27, -6.85, 31.72], [-4.82, 2.12, 31.73], [-2.77, 0.82, 31.71], [-1.2, -8.13, 31.73], [-2.21, -0.54, 29.49], [-4.73, -6.9, 29.56], [-2.66, -8.22, 29.65], [-4.25, 0.76, 29.67], [-3.15, -6.78, 27.61], [-4.85, 2.06, 27.59], [-2.75, 0.89, 27.48], [-1.19, -8.14, 27.55], [-6.31, 2.03, 38.0], [-0.61, -9.48, 38.0], [-6.79, -5.65, 38.0], [-0.13, -1.81, 38.12], [-7.38, -4.27, 35.9], [-0.71, -0.45, 35.9], [-6.91, 3.4, 35.9], [-5.33, -5.56, 35.91], [-6.31, 2.04, 33.81], [-0.61, -9.47, 33.81], [-6.79, -5.64, 33.81], [-0.12, -1.79, 33.81], [-7.37, -4.28, 31.7], [-0.72, -0.45, 31.7], [-6.9, 3.42, 31.71], [-5.32, -5.58, 31.69], [-6.3, 2.06, 29.69], [-8.83, -4.35, 29.67], [-6.78, -5.62, 29.53], [-0.14, -1.81, 29.61], [-7.3, -4.29, 27.41], [-0.63, -0.38, 27.57], [-6.9, 3.39, 27.48], [-5.27, -5.64, 27.18]], "relaxed_positions_A": [[-6.92, 1.25, 6.69], [-4.49, -1.26, 6.68], [-0.32, -5.12, 7.69], [-4.44, -2.56, 7.49], [-8.25, 2.28, 8.38], [-3.17, -2.28, 8.39], [-1.94, -4.77, 9.2], [-1.25, -0.34, 9.21], [-1.59, -2.56, 10.02], [-3.18, -5.12, 10.05], [-3.38, -3.85, 10.9], [-8.04, 3.85, 10.89], [-2.64, -1.26, 11.61], [-0.53, -3.86, 11.61], [-4.44, -2.56, 12.47], [-0.32, -5.12, 12.47], [-4.08, -0.36, 13.32], [-7.34, 0.36, 13.32], [-0.36, -2.19, 14.04], [-2.82, -2.92, 14.04], [-3.18, -5.12, 14.9], [-1.59, -2.56, 14.9], [-1.81, -1.3, 15.75], [-1.37, -3.82, 15.75], [-6.76, 1.3, 16.47], [-4.66, -1.3, 16.47], [-0.32, -5.12, 17.32], [-4.44, -2.56, 17.32], [-8.2, 2.19, 18.17], [-3.22, -2.19, 18.17], [-1.95, -4.75, 18.9], [-1.23, -0.36, 18.9], [-1.59, -2.56, 19.75], [-3.18, -5.12, 19.75], [-3.39, -3.85, 20.59], [-8.03, 3.85, 20.59], [-2.62, -1.24, 21.35], [-0.55, -3.86, 21.35], [-4.46, -2.56, 22.14], [-8.55, -0.01, 22.2], [-4.09, -0.38, 23.06], [-7.34, 0.38, 23.07], [-0.37, -2.1, 23.76], [-2.82, -3.0, 23.63], [-3.15, -5.11, 24.58], [-1.61, -2.62, 24.52], [-2.02, -1.41, 25.41], [-1.33, -3.89, 25.3], [-1.85, -8.98, 6.69], [-7.03, 3.86, 6.68], [-2.86, -0.0, 7.69], [-6.98, 2.56, 7.49], [-3.19, -7.95, 8.38], [-5.71, 2.84, 8.39], [-4.47, 0.35, 9.2], [-4.42, -5.46, 9.21], [-4.76, -7.67, 10.02], [-5.71, 0.0, 10.05], [-5.92, 1.26, 10.9], [-2.97, -6.38, 10.89], [-5.82, -6.38, 11.61], [-3.07, 1.26, 11.61], [-6.98, 2.56, 12.47], [-2.85, 0.0, 12.47], [-7.26, -5.48, 13.32], [-1.63, 0.36, 13.32], [-3.54, -7.31, 14.04], [-5.35, 2.19, 14.04], [-5.71, 0.0, 14.9], [-4.76, -7.67, 14.9], [-4.98, -6.41, 15.75], [-3.9, 1.3, 15.75], [-1.69, -8.94, 16.47], [-7.2, 3.82, 16.47], [-2.85, 0.0, 17.32], [-6.98, 2.56, 17.32], [-3.14, -8.04, 18.17], [-5.75, 2.92, 18.17], [-4.48, 0.36, 18.9], [-4.4, -5.48, 18.9], [-4.12, 2.56, 19.75], [-5.71, 0.0, 19.75], [-5.93, 1.26, 20.6], [-2.96, -6.38, 20.6], [-5.81, -6.39, 21.34], [-3.09, 1.27, 21.36], [-6.99, 2.56, 22.17], [-2.86, 0.01, 22.21], [-7.29, -5.49, 23.02], [-1.64, 0.39, 23.08], [-3.56, -7.25, 23.76], [-5.41, 2.21, 23.77], [-5.69, -0.01, 24.64], [-4.8, -7.64, 24.6], [-5.04, -6.31, 25.39], [-3.93, 1.35, 25.44], [-4.38, -3.87, 6.69], [-1.96, -6.38, 6.68], [-6.03, -5.12, 7.69], [-1.91, -7.68, 7.49], [-5.72, -2.84, 8.38], [-0.64, -7.4, 8.39], [-7.65, -4.77, 9.2], [-6.96, -0.34, 9.21], [-7.3, -2.56, 10.02], [-0.64, -10.23, 10.05], [-0.85, -8.97, 10.9], [-5.5, -1.26, 10.89], [-8.35, -1.26, 11.61], [-6.24, -3.86, 11.61], [-1.91, -7.67, 12.47], [-6.03, -5.12, 12.47], [-1.55, -5.48, 13.32], [-4.8, -4.75, 13.32], [-6.07, -2.19, 14.04], [-8.53, -2.92, 14.04], [-0.64, -10.23, 14.9], [-7.3, -2.56, 14.9], [-7.52, -1.3, 15.75], [-7.08, -3.82, 15.75], [-4.22, -3.82, 16.47], [-2.13, -6.41, 16.47], [-6.03, -5.12, 17.32], [-1.91, -7.67, 17.32], [-5.67, -2.92, 18.17], [-0.68, -7.31, 18.17], [-7.66, -4.75, 18.9], [-6.94, -0.36, 18.9], [-7.3, -2.56, 19.75], [-0.64, -10.23, 19.75], [-0.86, -8.97, 20.6], [-5.49, -1.27, 20.59], [-8.32, -1.27, 21.34], [-6.26, -3.87, 21.32], [-1.91, -7.68, 22.18], [-6.05, -5.12, 22.19], [-1.55, -5.52, 23.03], [-4.82, -4.74, 23.03], [-6.05, -2.17, 23.69], [-8.56, -2.93, 23.77], [-8.89, -5.1, 24.65], [-7.26, -2.6, 24.57], [-7.42, -1.36, 25.46], [-7.02, -3.91, 25.31], [-0.39, -6.95, 38.15], [-2.29, -3.11, 38.14], [-0.23, -4.39, 38.15], [-2.45, -5.67, 38.26], [-0.81, -3.02, 36.04], [-3.03, -4.31, 36.05], [-0.98, -5.58, 36.05], [-7.01, 0.81, 36.05], [-0.38, -6.94, 33.96], [-2.29, -3.1, 33.96], [-0.23, -4.39, 33.96], [-2.44, -5.65, 33.96], [-0.83, -3.01, 31.84], [-3.04, -4.26, 31.86], [-0.99, -5.56, 31.86], [-7.0, 0.83, 31.88], [-0.43, -6.93, 29.77], [-2.36, -3.1, 29.68], [-0.25, -4.37, 29.79], [-2.49, -5.62, 29.82], [-0.86, -2.97, 27.74], [-3.12, -4.28, 27.61], [-1.03, -5.51, 27.74], [-7.0, 0.91, 27.71], [-4.51, -4.4, 38.15], [-6.41, -0.55, 38.14], [-4.35, -1.84, 38.15], [-6.57, -3.12, 38.26], [-4.94, -0.46, 36.04], [-7.16, -1.75, 36.05], [-5.11, -3.02, 36.05], [-2.88, -1.75, 36.05], [-4.51, -4.38, 33.96], [-6.41, -0.55, 33.96], [-4.35, -1.83, 33.96], [-6.57, -3.1, 33.96], [-4.95, -0.47, 31.88], [-7.16, -1.73, 31.83], [-5.12, -3.01, 31.85], [-2.87, -1.71, 31.81], [-4.57, -4.38, 29.72], [-6.45, -0.54, 29.76], [-4.39, -1.84, 29.77], [-6.6, -3.08, 29.66], [-4.94, -0.48, 27.71], [-7.19, -1.67, 27.61], [-5.06, -2.96, 27.57], [-2.87, -1.62, 27.13], [-2.13, -0.56, 38.15], [-4.67, -6.95, 38.14], [-2.61, -8.23, 38.15], [-4.19, 0.72, 38.26], [-3.2, -6.86, 36.04], [-4.77, 2.08, 36.05], [-2.72, 0.81, 36.05], [-1.14, -8.15, 36.05], [-2.12, -0.54, 33.96], [-4.67, -6.94, 33.96], [-2.61, -8.22, 33.96], [-4.18, 0.74, 33.96], [-3.21, -6.86, 31.86], [-4.77, 2.12, 31.85], [-2.73, 0.83, 31.84], [-1.14, -8.12, 31.87], [-2.18, -0.57, 29.62], [-4.7, -6.91, 29.72], [-2.64, -8.22, 29.77], [-4.22, 0.73, 29.8], [-3.17, -6.77, 27.74], [-4.82, 2.09, 27.76], [-2.74, 0.9, 27.64], [-1.18, -8.11, 27.63], [-6.25, 2.0, 38.15], [-0.55, -9.51, 38.14], [-6.73, -5.67, 38.15], [-0.07, -1.84, 38.26], [-7.32, -4.3, 36.04], [-0.65, -0.48, 36.05], [-6.85, 3.37, 36.05], [-5.26, -5.59, 36.05], [-6.25, 2.02, 33.96], [-0.55, -9.5, 33.96], [-6.73, -5.67, 33.96], [-0.06, -1.82, 33.96], [-7.31, -4.28, 31.81], [-0.66, -0.44, 31.85], [-6.85, 3.41, 31.86], [-5.26, -5.57, 31.83], [-6.28, 2.05, 29.83], [-8.82, -4.36, 29.78], [-6.75, -5.64, 29.67], [-0.09, -1.8, 29.76], [-7.29, -4.27, 27.55], [-0.62, -0.37, 27.68], [-6.88, 3.42, 27.62], [-5.27, -5.66, 27.21]], "largest_force_eV_per_A": 0.079}, "run_times": ["structure search with the learned potential PET-MAD and D3 (240 atoms): 572 s on 16 vCPUs (AMD EPYC).", "r²SCAN+rVV10 potentials and edges of a bulk crystal in our DFT code (12 atoms): 15 s on 16 vCPUs (Intel Xeon).", "HSE06 band edges of a bulk crystal in our DFT code (12 atoms): 9 s on 16 vCPUs (AMD EPYC).", "r²SCAN+rVV10 relaxation of a slab in our DFT code, 3 runs (96 to 240 atoms): 93 to 946 s each on 16 vCPUs (Intel Xeon).", "r²SCAN+rVV10 single point of a slab in our DFT code (240 atoms): 261 s on 60 vCPUs (Intel Xeon).", "r²SCAN+rVV10 single point of a slab in our DFT code, 2 runs (96 to 144 atoms): 176 to 501 s each on 16 vCPUs (Intel Xeon)."]}